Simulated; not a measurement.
{"formula": "HfVAl6", "space_group": "P4/mmm", "property": "Bader charges", "method": {"name": "r²SCAN, with Bader's analysis of the density", "program": "our DFT code", "known_error": "In our tests on over 100 crystals, our DFT code's and VASP's mean charges of an element differed by 0.01 e in the median, and by about 0.3 e at most, in perchlorates, where our DFT code's match a calculation with all the electrons."}, "notes": ["Sites are numbered by element in the order of the structure's list, and are given only where an element's atoms differ by 0.05 e or more.", "A Bader charge is not an oxidation state: in a salt it's usually smaller, and in an alloy it also counts how the atoms share the space.", "Our own script averages the atoms' charges, and gives any maximum of the density on a bond between two like atoms of a non-metal or metalloid to those atoms.", "Electrons between the atoms, as in an electride, count as an atom's unless the density has a maximum there.", "The values leave out spin–orbit coupling."], "caution": "The crystal's structure or ground state is in some doubt; see the notes after the results.", "values": {"mean_charges_e": {"Hf": 0.66, "V": 0.06, "Al": -0.12}, "charges_of_unlike_sites_e": {"Al1": 0.1, "Al2": -0.26, "Al3": -0.14}, "mean_basin_volumes_Å3": {"Hf": 16.8, "V": 14.9, "Al": 15.7}}, "structure": {"cell": {"a": 3.835, "c": 8.558}, "sites": [["Hf", "1a", 0, 0, 0], ["V", "1d", 0.5, 0.5, 0.5], ["Al", "1b", 0, 0, 0.5], ["Al", "1c", 0.5, 0.5, 0], ["Al", "4i", 0, 0.5, 0.261]], "relaxed_in": "r²SCAN", "starting_structure": "a guess, made by putting other elements into a structure that a learned potential had relaxed, and scaling its cell"}, "ground_state": {"method": "r²SCAN", "program": "our DFT code", "energy_above_hull_meV_per_atom": 23, "magnetic_order": "ferromagnetic", "kind_of_order_is_decided_in_this_method": false}, "notes_on_the_results": {"notes": ["The remaining notes are on the crystal's structure and ground state.", "The magnetic order is undecided, since the lowest states are too close to rank with confidence. DFT often gives a metal weak moments that the real one lacks, so this one's may not be real."]}, "run_times": {"this_property": ["Our DFT code, r²SCAN single point with Bader charges (8 atoms, 648 k-points, spin-polarised): 72 s on 4 vCPUs (AMD EPYC)."]}}